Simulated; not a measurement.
{"formula": "Mg3Pd2Ga", "space_group": "Fd-3m", "property": "plasma frequency and Fermi velocity", "method": {"name": "r²SCAN", "program": "The DFT code and BoltzTraP2 26.3.1", "known_error": "In our tests on 28 metals, its plasma frequencies missed the measured ones by 13% in the median and were mostly too high, most of all in the magnets Fe and FeSn, at 1.7 and 2.6 times the measured."}, "notes": ["BoltzTraP2 interpolated the bands from 2456 irreducible k-points. The sums over the Fermi surface are at 300 K, without spin–orbit coupling. The plasma frequency is Drude's, unscreened. All electrons are taken to have one mean free path λ, which isn't calculated. Correlations that make electrons heavier are left out."], "structure": {"origin_choice": 2, "cell": {"a": 11.846}, "sites": [["Mg", "48f", 0.4299, 0.125, 0.125], ["Pd", "32e", 0.2137, 0.2137, 0.2137], ["Ga", "16c", 0, 0, 0]], "relaxed_in": "r²SCAN", "starting_structure": "a guess, made by putting other elements into another crystal's structure, and relaxing or resizing it with learned potentials"}, "values": {"plasma_frequency_eV": 4.73, "rms_fermi_velocity_1e5_m_per_s": 6.95, "resistivity_times_mean_free_path_1e-16_ohm_m2": 16.4}, "ground_state": {"method": "r²SCAN", "program": "dft", "energy_above_hull_meV_per_atom": 0, "magnetic_order": "none"}, "notes_on_the_results": {"notes": ["On their own k-mesh, these sums have 0.31 states per eV and atom at the Fermi level."]}, "run_times": {"this_property": ["r²SCAN single point with band energies, 17 runs (24 atoms, 5×5×5 k-mesh): from 10 s (bands at 16 k-points) to 2.2 min (bands at 448 k-points) on 16 vCPUs, summing to 15 min.", "BoltzTraP2, band interpolation and Boltzmann transport, 7 runs (24 atoms, 7 bands): from 7 s (16 irreducible k-points) to 2.0 min (2,456 irreducible k-points) on 4 vCPUs (AMD EPYC), summing to 3.0 min.", "Together these used 4.2 vCPU-hours."]}}